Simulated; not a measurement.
{"formula": "Y8CuIn3", "space_group": "P6_3mc", "property": "orbital make-up of the electronic states", "method": {"name": "r²SCAN, with Löwdin's projections of the states", "program": "our DFT code", "known_error": "In our tests on 61 crystals, our DFT code and VASP agreed within 0.05 eV on a centre and 1 point on a share nine times in ten, but another choice of orbitals often changes a share by 10 to 60% of itself, and typically moves a centre by 0.1 eV, or by 0.3 for an early metal's d and 0.7 for a metal's p."}, "notes": ["Our DFT code projects the states on free atoms' orbitals, made orthogonal by Löwdin's method, and our own script averages over energy, so counts and shares are approximate.", "A shell's centre is the mean energy of the middle 80% of its filled states, over all its element's atoms, and its marks are the means around their 10% and 90% points. Its count includes its share of the bonds, so a formally empty shell has one too.", "Energies are from the Fermi level, and states are counted down to −12 eV, or −17 for Y 4d, In 5s and In 5p. A shell may have gaps between its marks, so its centre is a mean and needn't be a level. Weight in a distant band can pull a mark far out, and the centre too.", "Densities of states are of both spins, and are converged to about 5%, except beside narrow peaks and in dips. Those at the Fermi level are averaged over about 0.1 eV, so beside a steep edge they take in its tail.", "The rest of the states lies in shells that aren't named, such as most elements' outer s, or in no orbital, as between the atoms. Most metals' empty p shells aren't projected on, so their neighbours' counts and shares take in part of that weight.", "The d shell of Y is wide enough to take in part of the neighbours' states, so its weight in the filled states and at the Fermi level can be too high.", "These states are calculated without spin–orbit coupling, which would split In 5p.", "The remaining notes are on the crystal's structure and ground state.", "r²SCAN can give a metal moments that are too large, or that the real one lacks, and can choose the wrong order."], "caution": "The crystal's structure or ground state is in some doubt; see the notes after the results.", "values": {"filled_shells": {"Y 4d": {"electrons_per_atom": 2.0, "centre_eV": -1.56, "lower_mark_eV": -4.3, "upper_mark_eV": -0.3}, "Cu 3d": {"electrons_per_atom": 9.6, "centre_eV": -3.39, "lower_mark_eV": -3.5, "upper_mark_eV": -3.2}, "In 5s": {"electrons_per_atom": 1.2, "centre_eV": -5.89, "lower_mark_eV": -6.6, "upper_mark_eV": -4.2}, "In 5p": {"electrons_per_atom": 2.6, "centre_eV": -1.83, "lower_mark_eV": -3.3, "upper_mark_eV": -0.8}}, "states_at_the_fermi_level_per_eV_per_atom": 0.76, "mean_states_per_eV_per_atom_in_ranges_from_the_fermi_level": {"−1.5 to 0 eV": 0.79, "−0.3 to 0 eV": 0.55, "0 to 0.3 eV": 0.93, "0 to 1.5 eV": 1.1}, "shares_at_the_fermi_level_percent": {"Y 4d": 83, "In 5p": 7, "Cu 3d": 2, "In 5s": 1, "the rest": 7}, "states_at_the_fermi_level_per_eV_per_atom_of_its_element": {"Y 4d": 0.95, "Cu 3d": 0.2, "In 5s": 0.017, "In 5p": 0.22}}, "structure": {"cell": {"a": 10.561, "c": 6.887}, "sites": [["Y", "2a", 0, 0, 0], ["Y", "2b", "1/3", "2/3", 0.1095], ["Y", "6c", 0.174, 0.826, 0.7682], ["Y", "6c", 0.4719, 0.5281, 0.4811], ["Cu", "2b", "1/3", "2/3", 0.7109], ["In", "6c", 0.165, 0.835, 0.2437]], "relaxed_in": "r²SCAN", "starting_structure": "a guess, made by putting other elements into another crystal's structure, and relaxing or resizing it with learned potentials"}, "ground_state": {"method": "r²SCAN", "program": "our DFT code", "energy_above_hull_meV_per_atom": 0, "magnetic_order": "antiferromagnetic", "kind_of_order_is_decided_in_this_method": false}, "notes_on_the_results": {"notes": ["Within 1.5 eV of the Fermi level the density of states, per eV and atom and averaged over about 0.1 eV, is highest (1.37) at +1.40 eV. Within 1.5 eV of the Fermi level it is lowest (0.28) at −0.35 eV.", "The remaining notes are on the crystal's structure and ground state.", "The magnetic order is undecided, since the lowest states are too close to rank with confidence."]}, "run_times": {"this_property": ["Our DFT code, r²SCAN single point with density of states (48 atoms, 60 k-points, 280-point k-mesh for the density of states, spin-polarised): 45 min on 16 vCPUs (AMD EPYC)."]}}